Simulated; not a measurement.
{"formula": "Ba2VO2F5", "space_group": "P-1", "property": "elastic stiffness", "method": {"name": "r²SCAN, from the stresses under strains of about 1% with the atoms relaxed, at 0 K", "program": "dft", "known_error": "In our tests of r²SCAN on semiconductors and insulators without moments, the bulk modulus was typically 6% from the measured one (167 crystals), and the shear modulus 4%, mostly too high (57)."}, "notes": ["The constants are the independent ones, in Voigt's notation, with x along a and y in the plane of a and b.", "The first three moduli are a polycrystal's, as Hill's means of Reuss's and Voigt's bounds, and they give the sound speeds and the Debye temperature. The hydrostatic bulk modulus is a single crystal's, in the limit of zero pressure. The minimum conductivity is Cahill's estimate of what vibrations alone would carry in the same solid fully disordered, at high temperature, and isn't the crystal's.", "An elastically stable crystal can still have unstable vibrations.", "The remaining notes are on the crystal's structure and ground state.", "In our tests on thirteen oxides of pentavalent V, the gap in r²SCAN was from 13% narrower than the measured one to 30% wider, and more often wider."], "caution": "Some of these results are doubtful; see the notes after them.", "structure": {"cell": {"a": 5.795, "b": 7.632, "c": 8.71, "alpha": 102.15, "beta": 108.24, "gamma": 110.48}, "sites": [["Ba", "2i", 0.0319, 0.2392, 0.3918], ["Ba", "2i", 0.2757, 0.7771, 0.2295], ["V", "2i", 0.3956, 0.3067, 0.0931], ["O", "2i", 0.0908, 0.2559, 0.0853], ["O", "2i", 0.4941, 0.1649, 0.1848], ["F", "2i", 0.175, 0.6044, 0.4291], ["F", "2i", 0.2562, 0.0159, 0.4925], ["F", "2i", 0.2674, 0.1506, 0.8584], ["F", "2i", 0.2933, 0.5371, 0.9526], ["F", "2i", 0.4393, 0.4556, 0.7142]], "relaxed_in": "r²SCAN", "starting_structure": "a guess, made by putting other elements into another crystal's structure, and relaxing or resizing it with learned potentials"}, "values": {"bulk_modulus_GPa": 47.5, "shear_modulus_GPa": 17.9, "young_modulus_GPa": 47.7, "poisson_ratio": 0.33, "elastically_stable": true, "elastic_constants_GPa": {"C11": 55.0, "C12": 31.4, "C13": 50.2, "C22": 87.1, "C23": 35.1, "C33": 96.9, "C44": 18.3, "C55": 32.1, "C66": 20.0, "C14": -4.1, "C15": -9.5, "C16": -8.4, "C24": 3.2, "C25": -7.9, "C26": -1.3, "C34": 8.6, "C35": 0.9, "C36": -1.6, "C45": 0.7, "C46": -3.2, "C56": 1.6}, "density_g_per_cm3": 4.7, "hydrostatic_bulk_modulus_GPa": 42.6, "bulk_modulus_bounds_GPa": [42.6, 52.5], "shear_modulus_bounds_GPa": [13.6, 22.2], "universal_anisotropy_index": 3.4, "bulk_over_shear_modulus": 2.65, "young_moduli_along_x_y_z_GPa": [16.6, 66.0, 35.4], "linear_compressibilities_along_x_y_z_per_TPa": [20.7, 5.75, -2.99], "longitudinal_sound_speed_km_per_s": 3.9, "transverse_sound_speed_km_per_s": 1.95, "mean_sound_speed_km_per_s": 2.19, "debye_temperature_K": 259, "minimum_lattice_thermal_conductivity_W_per_m_K": 0.68}, "ground_state": {"method": "r²SCAN", "program": "dft", "energy_above_hull_meV_per_atom": 0, "magnetic_order": "none"}, "notes_on_the_results": {"notes": ["The crystal is so anisotropic that its polycrystal's shear modulus, and what follows from that, is only a rough guide."]}, "run_times": {"this_property": ["r²SCAN relaxation in a fixed cell for the elastic constants, 13 runs (20 atoms, 64 k-points): from 15 s (1 step) to 42 s (7 steps) on 16 vCPUs (AMD EPYC), summing to 6.2 min."]}}